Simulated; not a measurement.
{"property": "segregation of a dopant, solute or vacancy to a planar fault", "host": "BN", "host_structure": "zinc-blende", "fault": "coherent twin boundary on (1 1 1)", "guest": "Ca on a site of B, at a charge of −1", "series": ["Guests on sites of B at the coherent twin boundary on (1 1 1) in zinc-blende BN"], "definition": "A segregation energy is that of the cell with the guest at a site, less that with it at the reference, 7.6 Å from the fault's middle. A negative one means that the fault binds the guest. The twin is a rotated one, which keeps the crystal's polarity. The cell has a uniform background of opposite charge, and no free carriers. The record is for this charge alone, which needn't be the stable one. The fault is polar: in r²SCAN an electron's potential energy steps by +0.04 eV across it, as the height rises towards the cation face. So a negative guest lies 0.040 eV higher anywhere above the fault, until free carriers screen the step. Its energies are shifted to count from the crystal on the other side, with the repeated cell's own field taken out. Every method takes r²SCAN's step, so they agree more than they otherwise would.", "method": "r²SCAN, with plane waves and PAW, in a fixed periodic cell of 384 sites, in which the faults lie 17 Å apart and the guest 8.8 Å from its images. The learned potential PET-MAD, which knows no charge, relaxed 24 starts, with the guest or its neighbours pushed off each site. r²SCAN relaxed every atom, from each ideal site, shaken and without symmetry. The plane waves faded out smoothly about a cutoff of 510 eV, with Gaussian smearing of 0.01 eV, and energies are taken to zero width. The k-mesh was 3×3×1, shifted off Γ. The DFT code's search for lower electronic states ran on each final structure, and included magnetic ones. HSE06 and PBEsol repeated the main sites as single points on r²SCAN's structures, at 480 and 480 eV. The structures were scaled by 0.999 for PBEsol, which brings the pure host to that functional's own volume. There is no spin–orbit coupling, and no vibration or temperature. Neighbours are listed out to 1.91 Å, or to 1.22 times the nearest one's distance if that is more.", "known_errors": "No segregation energy has been checked against a measurement. Wider or longer cells moved ten guests' energies by 0.003 eV (3%) on average, and at most by 0.019. A search with about three times the starts, and harder shakes, changed one of 32 cases drawn at random by over 0.01 eV: an interstitial H, by 0.08. None of those guests had a lone pair.", "segregation_energy_on_the_site_nearest_the_fault's_middle_eV": {"r2SCAN": -0.142, "HSE06": -0.142, "PBEsol": -0.111}, "agreement": "The methods agree on the sign. They span 0.031, or 24% of their mean size.", "lowest_site_near_the_fault": {"height_ang": 1.31, "segregation_energy_eV": {"r2SCAN": -0.785, "HSE06": -0.784, "PBEsol": -0.75}}, "sites": [{"height_ang": -0.79, "segregation_energy_eV": {"r2SCAN": -0.142, "HSE06": -0.142, "PBEsol": -0.111}, "r2SCAN": {"without_the_guest": {"stacking": "hexagonal", "neighbours_ang": "3 N at 1.564, 1 N at 1.576", "bader_charge_e": 2.26}, "neighbours_ang": "1 N at 1.952, 3 N at 1.971", "move_off_the_site_ang": 0.07, "bader_charge_e": 1.3, "gap_on_a_mesh_that_misses_the_band_edges_eV": 3.65}}, {"height_ang": 1.31, "segregation_energy_eV": {"r2SCAN": -0.785, "HSE06": -0.784, "PBEsol": -0.75}, "r2SCAN": {"without_the_guest": {"stacking": "cubic", "neighbours_ang": "4 N at 1.564", "bader_charge_e": 2.27}, "neighbours_ang": "3 N at 1.979, 1 N at 1.988", "move_off_the_site_ang": 0.05, "bader_charge_e": 1.32, "gap_on_a_mesh_that_misses_the_band_edges_eV": 3.81}}, {"height_ang": -2.88, "segregation_energy_eV": {"r2SCAN": 0.042}, "r2SCAN": {"without_the_guest": {"stacking": "cubic", "neighbours_ang": "4 N at 1.563", "bader_charge_e": 2.26}, "neighbours_ang": "1 N at 1.952, 3 N at 1.965", "move_off_the_site_ang": 0.04, "bader_charge_e": 1.3, "gap_on_a_mesh_that_misses_the_band_edges_eV": 3.69}}, {"height_ang": 3.39, "segregation_energy_eV": {"r2SCAN": 0.038}, "r2SCAN": {"without_the_guest": {"stacking": "cubic", "neighbours_ang": "4 N at 1.563", "bader_charge_e": 2.26}, "neighbours_ang": "1 N at 1.954, 3 N at 1.966", "move_off_the_site_ang": 0.04, "bader_charge_e": 1.3, "gap_on_a_mesh_that_misses_the_band_edges_eV": 3.62}}, {"height_ang": -7.04, "segregation_energy_eV": {"r2SCAN": 0.0}, "r2SCAN": {"without_the_guest": {"stacking": "cubic", "neighbours_ang": "4 N at 1.563", "bader_charge_e": 2.26}, "neighbours_ang": "1 N at 1.953, 3 N at 1.966", "move_off_the_site_ang": 0.05, "bader_charge_e": 1.3, "gap_on_a_mesh_that_misses_the_band_edges_eV": 3.53}}, {"height_ang": 7.56, "role": "the reference", "stands_at_eV": 0.04, "r2SCAN": {"without_the_guest": {"stacking": "cubic", "neighbours_ang": "4 N at 1.563", "bader_charge_e": 2.26}, "neighbours_ang": "1 N at 1.953, 3 N at 1.966", "move_off_the_site_ang": 0.05, "bader_charge_e": 1.3, "gap_on_a_mesh_that_misses_the_band_edges_eV": 3.52}}], "clean_fault_r2SCAN": {"energy_mJ_per_m2": 93.8, "expansion_along_the_normal_ang": 0.019, "volume_for_each_site_ang3": 5.89}, "perfect_crystal_r2SCAN": {"space_group": "F-43m (216)", "unstrained_cell_to_which_the_indices_refer": {"a_ang": 3.61, "b_ang": 3.61, "c_ang": 3.61, "alpha": 90.0, "beta": 90.0, "gamma": 90.0}, "bulk_modulus_at_fixed_shape_and_sites_GPa": 391, "unstrained_gap_eV": 5.0}, "structures_r2SCAN": {"about": "The atoms are those nearest the guest, in Å from it, with z along the fault's normal.", "cell_ang": [[7.657, -4.421, 0.0], [0.0, 8.842, 0.0], [0.0, 0.0, 33.382]], "at_a_height_of_-0.79_ang": ["Ca 0.000 0.000 0.000", "N 0.000 0.000 1.952", "N -1.578 0.911 -0.753", "N 0.000 -1.822 -0.753", "N 1.578 0.911 -0.753", "B -1.276 0.737 2.133", "B 0.000 -1.473 2.133", "B 1.276 0.737 2.133", "B 1.349 2.231 -0.123", "B 2.607 0.053 -0.123", "B -1.257 -2.284 -0.123", "B 1.257 -2.284 -0.123", "B -2.607 0.053 -0.123", "B -1.349 2.231 -0.123", "B -1.339 0.773 -2.204", "B 0.000 -1.546 -2.204", "B 1.339 0.773 -2.204"], "at_the_reference": ["Ca 0.000 0.000 0.000", "N 0.000 0.000 1.953", "N 1.581 0.913 -0.731", "N 0.000 -1.825 -0.731", "N -1.581 0.913 -0.731", "B -1.272 -0.734 2.133", "B 1.272 -0.734 2.133", "B 0.000 1.469 2.133", "B 1.346 2.233 -0.102", "B 2.607 0.049 -0.102", "B -2.607 0.049 -0.102", "B -1.346 2.233 -0.102", "B -1.261 -2.282 -0.102", "B 1.261 -2.282 -0.102", "B 1.340 0.774 -2.182", "B 0.000 -1.547 -2.182", "B -1.340 0.774 -2.182"]}, "run_times": ["r²SCAN relaxation of the perfect crystal, in the DFT code (2 atoms): 6 s on 8 vCPUs (AMD EPYC).", "r²SCAN relaxation of a fault, with single points of it and of the perfect crystal, in the DFT code, 2 runs (32 to 68 atoms): 139 to 460 s each on 16 vCPUs (Intel Xeon).", "a search of a guest's sites and forms on the learned potential PET-MAD (384 atoms): 379 s on 16 vCPUs (Intel Xeon).", "r²SCAN runs of the wide cell without a guest, in the DFT code, 2 runs (384 atoms): 37 to 224 s each on 16 vCPUs (AMD EPYC, Intel Xeon).", "r²SCAN relaxation and single point of a guest at one site, in the DFT code, 6 runs (384 atoms): 506 to 1,824 s each on 16 vCPUs (AMD EPYC, Intel Xeon).", "HSE06 single points on r²SCAN's structures, in the DFT code (384 atoms): 106 s on one H100.", "PBEsol search for the perfect crystal's volume, in the DFT code (2 atoms): 4 s on 8 vCPUs (AMD EPYC).", "PBEsol single points on r²SCAN's structures, in the DFT code, 3 runs (384 atoms): 227 to 489 s each on 16 vCPUs (AMD EPYC, Intel Xeon)."]}